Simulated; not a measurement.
{"material": "Fddd Sc₂Se₃(001) on P-4m2 InGaP₂(112) [zincblende (110)]", "family": "junctions of semiconductors and insulators", "design": {"substrate": "InGaP2", "film": "Sc2Se3", "fit": 1}, "method": "One abrupt interface between two stoichiometric slabs in vacuum, at 0 K, with the film strained to the substrate. Indices are on the axes of each space group's standard setting. Each crystal was relaxed beforehand in r²SCAN+rVV10 in VASP. The learned potential PET-MAD ranked its faces and endings, and with D3 chose the arrangement, and but for magnetic metals and some other magnets set the film's thinning and inner displacements and each slab's far face, which DFT holds as they are. r²SCAN+rVV10 in our DFT code (PAW, 480 eV, dipole correction) relaxed up to 6 Å on each side of the interface, and the same atoms of each slab alone, for up to three pairs of endings. The values are those of the pair with the highest work of separation less the cost of its two cuts, which is the potential's less what the bare slabs gain in DFT. Band edges are those of the unstrained bulk crystals in HSE06, plus any spin–orbit shift from r²SCAN in VASP, lined up by the atoms' potentials in each slab's middle, and followed to the interface along any field there.", "check_against_measurements": {"summary": "The valence offsets were compared with published measurements on 103 pairs, whatever face was measured, and the conduction offsets on 40, many of them derived from measured gaps. They were 0.91 and 0.93 eV off (root mean square). Half of the valence offsets were within 0.38 eV, but 19 missed by over 1 eV, and the worst by 3.9 eV. Sorted afterwards, those with a face that is said to be made neutral by a partly filled plane, or with a warning of a field, did no better than predicting no change, and those with a gap of over 6 eV were about 1.2 eV off. The work and the dipole are unchecked. About a fifth of the library was added after this comparison: most of its magnets, ordered alloys and semimetals, every crystal of over 24 atoms, and those with Pr, Nd or a noble gas.", "properties": {"valence offset": {"bar": "missed, with a mean error in a change of 0.92 eV, against a bar of 0.35 and 1.76 for predicting no change", "least_change_taken_as_resolved": "0.95 eV"}, "conduction offset": {"bar": "missed, with a mean error in a change of 0.70 eV, against a bar of 0.35 and 1.42 for predicting no change", "least_change_taken_as_resolved": "0.95 eV"}}}, "known_limit": "Our DFT code often warns that a k-mesh, which is shifted off Γ, lacks the crystal's symmetry. For 107 bulk crystals with that warning, the HSE06 gaps were within 0.1 eV of VASP's. Its effect on the slabs is untested.", "warnings": ["InGaP₂ is a small ordered cell, which stands for a crystal whose mixed atoms are usually disordered. Its gap and band edges may differ from a random one's by a few tenths of an eV.", "Nothing tests how far the two crystals would react in time, or whether this interface could be grown. Other faces, endings or oxygen contents can give very different values."], "substrate": {"formula": "InGaP2", "space_group": "P-4m2", "lattice_lengths_A": [3.985, 3.985, 5.709], "face": "(112)", "cells_in_the_ending": 1, "outer_planes_before_relaxing": "InGaP₂, InGaP₂ at 2.1 Å", "on_the_relaxed_bare_face": "each element's outermost atom lies at a depth of 0.0 Å for P, 0.7 Å for In and 0.8 Å for Ga", "hse06_gap_eV": 1.78, "r2scan_rvv10_gap_without_spin_orbit_coupling_eV": 1.39, "spin_orbit_coupling_included": true, "bare_ionisation_energy_eV": 5.57, "bare_electron_affinity_eV": 3.79}, "film": {"formula": "Sc2Se3", "space_group": "Fddd", "lattice_lengths_A": [7.689, 10.84, 23.003], "face": "(001)", "cells_in_the_ending": 1, "outer_planes_before_relaxing": "ScSe₂, Sc₂Se₂ at 1.9 Å", "on_the_relaxed_bare_face": "each element's outermost atom lies at a depth of 0.0 Å for Se and 0.3 Å for Sc", "note": "The lattice lengths are the unstrained crystal's, and the bare levels the strained film's.", "hse06_gap_eV": 1.25, "r2scan_rvv10_gap_without_spin_orbit_coupling_eV": 0.9, "spin_orbit_coupling_included": true, "bare_ionisation_energy_eV": 5.58, "bare_electron_affinity_eV": 4.33}, "fit": "2 cells of Sc₂Se₃(001) on 2 of InGaP₂(112), with [100] along [11-1], in 90.4 Å² and 168 atoms; the film is strained by +4.3% and +4.0% in the plane and −1.8% along its normal", "values": {"valence_offset_eV": -0.31, "conduction_offset_eV": -0.84, "work_of_separation_J_per_m2": 1.07, "shortest_distance_across_A": 2.52, "interface_dipole_eV": -0.3, "alignment": "staggered (type II), with the lower conduction edge in Sc₂Se₃ and the higher valence edge in InGaP₂"}, "standard_errors": {}, "definitions": {"valence_offset_eV": "The film's valence edge less the substrate's.", "conduction_offset_eV": "The film's conduction edge less the substrate's.", "work_of_separation_J_per_m2": "The energy to part the interface into two relaxed slabs, with the film still strained.", "shortest_distance_across_A": "The shortest distance between an atom of the substrate and one of the film.", "interface_dipole_eV": "How far joining raises the film's levels against the substrate's, from where a common vacuum level puts them."}, "search": ["the learned potential PET-MAD, with D3's dispersion, relaxed 32 placings, and has a work of separation of 1.10 J/m² for this one", "InGaP₂ ends, before relaxing and in one cell of its face, in InGaP₂, InGaP₂ at 2.1 Å", "Sc₂Se₃ ends, before relaxing and in one cell of its face, in ScSe₂, Sc₂Se₂ at 1.9 Å", "InGaP₂'s indices are on its ordered cell's axes, and its (112) is the (110) face of its parent zincblende"], "other_endings": [], "bonding": "shortest distance across 2.52 Å (Se–Ga, the film's atom first); contacts within 1.17 times their covalent radii and 0.7 Å of both atoms' shortest: Se–Ga 2.2 per nm² at 2.52–2.62 Å, Se–In 2.2 per nm² at 2.65–2.74 Å, Sc–P 4.4 per nm² at 2.71–2.82 Å, Sc–Ga 1.1 per nm² at 3.00 Å, Sc–In 1.1 per nm² at 3.02 Å", "structure": {"cell_A": [[0.0, 8.022, 0.0], [-11.27, 0.0, 0.0], [0.0, 0.0, 57.6]], "symbols": "P In Ga P P In Ga P P In Ga P P In Ga P P In Ga P P In Ga P P In Ga P P In Ga P P In Ga P P In Ga P P In Ga P P In Ga P P In Ga P P In Ga P P In Ga P P In Ga P P In Ga P P In Ga P P In Ga P P In Ga P P In Ga P P In Ga P Sc Se Se Sc Se Se Sc Se Se Sc Sc Se Se Sc Se Se Sc Se Se Sc Sc Se Se Sc Se Se Sc Se Se Sc Sc Se Se Sc Se Se Sc Se Se Sc Sc Se Se Sc Se Se Sc Se Se Sc Sc Se Se Sc Se Se Sc Se Se Sc Sc Se Se Sc Se Se Sc Se Se Sc Sc Se Se Sc Se Se Sc Se Se Sc", "substrate_atoms": 88, "positions_from_the_learned_potential_A": [[-1.46, 1.66, 7.28], [-6.01, 3.82, 7.94], [-6.04, 7.75, 8.01], [-1.68, 5.89, 7.43], [-4.23, 7.71, 9.5], [-2.82, 1.78, 9.46], [-2.83, 5.79, 9.53], [-4.22, 3.87, 9.68], [-1.42, 5.73, 11.48], [-5.65, 7.84, 11.6], [-5.65, 3.8, 11.6], [-1.45, 1.89, 11.63], [-4.23, 3.74, 13.49], [-2.82, 5.83, 13.58], [-2.82, 1.82, 13.58], [-4.23, 7.92, 13.66], [-1.41, 1.76, 15.5], [-5.64, 3.85, 15.58], [-5.64, 7.86, 15.58], [-1.41, 5.95, 15.67], [-4.23, 7.8, 17.5], [-2.82, 1.87, 17.59], [-2.82, 5.89, 17.59], [-4.23, 3.97, 17.67], [-1.41, 5.83, 19.51], [-5.64, 7.92, 19.59], [-5.64, 3.91, 19.59], [-1.41, 1.99, 19.68], [-4.23, 3.85, 21.52], [-2.82, 5.94, 21.6], [-2.82, 1.93, 21.6], [-4.23, 0.01, 21.68], [-1.43, 1.85, 23.53], [-5.63, 3.94, 23.59], [-5.66, 7.96, 23.61], [-1.42, 6.06, 23.71], [-4.3, 7.9, 25.55], [-2.8, 1.91, 25.68], [-2.81, 6.05, 25.67], [-4.11, 4.07, 25.6], [-1.62, 6.01, 27.71], [-5.88, 7.96, 27.55], [-5.68, 4.03, 27.28], [-1.44, 1.96, 27.79], [-7.09, 1.66, 7.28], [-0.38, 3.82, 7.94], [-0.4, 7.75, 8.01], [-7.32, 5.89, 7.43], [-9.87, 7.71, 9.5], [-8.45, 1.78, 9.46], [-8.46, 5.79, 9.53], [-9.86, 3.87, 9.68], [-7.05, 5.73, 11.48], [-0.02, 7.84, 11.6], [-0.02, 3.8, 11.6], [-7.09, 1.89, 11.63], [-9.86, 3.74, 13.49], [-8.45, 5.83, 13.58], [-8.45, 1.82, 13.58], [-9.86, 7.92, 13.66], [-7.04, 1.76, 15.5], [-0.0, 3.85, 15.58], [-0.0, 7.86, 15.58], [-7.04, 5.95, 15.67], [-9.86, 7.8, 17.5], [-8.45, 1.87, 17.59], [-8.45, 5.89, 17.59], [-9.86, 3.97, 17.67], [-7.04, 5.83, 19.51], [-0.0, 7.92, 19.59], [-0.0, 3.91, 19.59], [-7.04, 1.99, 19.68], [-9.86, 3.85, 21.52], [-8.45, 5.94, 21.6], [-8.45, 1.93, 21.6], [-9.86, 0.01, 21.68], [-7.06, 1.87, 23.52], [-0.03, 3.95, 23.61], [-0.01, 7.97, 23.56], [-7.04, 6.01, 23.69], [-9.73, 7.89, 25.37], [-8.46, 2.05, 25.65], [-8.45, 5.89, 25.63], [-9.97, 4.07, 25.74], [-7.21, 5.81, 27.64], [-0.02, 7.94, 27.22], [-0.26, 4.04, 27.6], [-7.07, 2.16, 27.73], [-10.22, 6.03, 49.97], [-1.53, 6.04, 50.32], [-7.64, 6.01, 50.32], [-1.76, 4.02, 48.54], [-10.19, 4.02, 48.38], [-10.24, 0.01, 48.38], [-1.76, 0.01, 48.51], [-7.48, 6.08, 46.62], [-1.67, 5.96, 46.61], [-10.21, 6.02, 46.5], [-7.39, 0.0, 44.68], [-10.14, 7.96, 44.64], [-10.28, 4.08, 44.64], [-10.21, 2.01, 42.86], [-1.76, 5.95, 42.8], [-7.39, 6.09, 42.81], [-10.21, 6.02, 42.75], [-10.28, 3.94, 40.97], [-10.14, 0.08, 40.97], [-7.39, 0.0, 40.93], [-4.57, 6.02, 39.02], [-7.32, 6.09, 38.99], [-1.83, 5.95, 38.99], [-7.39, 4.02, 37.21], [-10.21, 0.07, 37.15], [-10.21, 3.94, 37.15], [-7.39, 0.0, 37.1], [-1.83, 6.09, 35.32], [-7.32, 5.95, 35.32], [-4.57, 6.02, 35.28], [-7.4, 4.01, 33.39], [-10.13, 3.95, 33.34], [-10.29, 0.06, 33.35], [-10.25, 6.03, 31.56], [-7.42, 5.95, 31.53], [-1.73, 6.08, 31.54], [-10.25, 1.99, 31.49], [-10.2, 7.98, 29.73], [-10.13, 4.03, 29.69], [-7.43, 4.0, 29.69], [-4.58, 2.02, 49.97], [-7.16, 2.03, 50.32], [-2.0, 1.99, 50.32], [-7.39, 0.01, 48.54], [-4.55, 0.01, 48.38], [-4.6, 4.02, 48.38], [-7.39, 4.02, 48.51], [-1.85, 2.07, 46.62], [-7.3, 1.95, 46.61], [-4.58, 2.01, 46.5], [-1.76, 4.01, 44.68], [-4.5, 3.94, 44.64], [-4.65, 0.07, 44.64], [-4.57, 6.02, 42.86], [-7.39, 1.94, 42.8], [-1.76, 2.08, 42.81], [-4.57, 2.01, 42.75], [-4.65, 7.96, 40.97], [-4.5, 4.09, 40.97], [-1.76, 4.01, 40.93], [-10.21, 2.01, 39.02], [-1.69, 2.08, 38.99], [-7.46, 1.94, 38.99], [-1.75, 0.01, 37.21], [-4.57, 4.08, 37.15], [-4.57, 7.96, 37.15], [-1.75, 4.01, 37.1], [-7.47, 2.08, 35.32], [-1.68, 1.94, 35.32], [-10.21, 2.01, 35.28], [-1.77, 0.0, 33.41], [-4.5, 7.96, 33.34], [-4.65, 4.06, 33.34], [-4.62, 2.05, 31.53], [-1.79, 1.94, 31.55], [-7.38, 2.07, 31.53], [-4.61, 6.0, 31.49], [-4.61, 4.02, 29.65], [-4.41, 0.01, 29.75], [-1.73, 8.02, 29.72]], "relaxed_positions_A": [[-1.46, 1.66, 7.28], [-6.01, 3.82, 7.94], [-6.04, 7.75, 8.01], [-1.68, 5.89, 7.43], [-4.23, 7.71, 9.5], [-2.82, 1.78, 9.46], [-2.83, 5.79, 9.53], [-4.22, 3.87, 9.68], [-1.42, 5.73, 11.48], [-5.65, 7.84, 11.6], [-5.65, 3.8, 11.6], [-1.45, 1.89, 11.63], [-4.23, 3.74, 13.49], [-2.82, 5.83, 13.58], [-2.82, 1.82, 13.58], [-4.23, 7.92, 13.66], [-1.41, 1.76, 15.5], [-5.64, 3.85, 15.58], [-5.64, 7.86, 15.58], [-1.41, 5.95, 15.67], [-4.23, 7.8, 17.5], [-2.82, 1.87, 17.59], [-2.82, 5.89, 17.59], [-4.23, 3.97, 17.67], [-1.41, 5.83, 19.51], [-5.64, 7.92, 19.59], [-5.64, 3.91, 19.59], [-1.41, 1.99, 19.68], [-4.23, 3.85, 21.52], [-2.82, 5.94, 21.6], [-2.82, 1.93, 21.6], [-4.23, 0.01, 21.68], [-1.43, 1.85, 23.54], [-5.62, 3.94, 23.59], [-5.65, 7.96, 23.61], [-1.42, 6.07, 23.71], [-4.31, 7.89, 25.57], [-2.8, 1.9, 25.69], [-2.79, 6.06, 25.67], [-4.09, 4.07, 25.61], [-1.61, 6.01, 27.72], [-5.89, 7.96, 27.56], [-5.67, 4.03, 27.27], [-1.43, 1.97, 27.8], [-7.09, 1.66, 7.28], [-0.38, 3.82, 7.94], [-0.4, 7.75, 8.01], [-7.32, 5.89, 7.43], [-9.87, 7.71, 9.5], [-8.45, 1.78, 9.46], [-8.46, 5.79, 9.53], [-9.86, 3.87, 9.68], [-7.05, 5.73, 11.48], [-0.02, 7.84, 11.6], [-0.02, 3.8, 11.6], [-7.09, 1.89, 11.63], [-9.86, 3.74, 13.49], [-8.45, 5.83, 13.58], [-8.45, 1.82, 13.58], [-9.86, 7.92, 13.66], [-7.04, 1.76, 15.5], [0.0, 3.85, 15.58], [0.0, 7.86, 15.58], [-7.04, 5.95, 15.67], [-9.86, 7.8, 17.5], [-8.45, 1.87, 17.59], [-8.45, 5.89, 17.59], [-9.86, 3.97, 17.67], [-7.04, 5.83, 19.51], [0.0, 7.92, 19.59], [0.0, 3.91, 19.59], [-7.04, 1.99, 19.68], [-9.86, 3.85, 21.52], [-8.45, 5.94, 21.6], [-8.45, 1.93, 21.6], [-9.86, 0.01, 21.68], [-7.06, 1.87, 23.53], [-0.03, 3.95, 23.6], [-0.01, 7.97, 23.56], [-7.04, 6.01, 23.7], [-9.72, 7.88, 25.38], [-8.46, 2.05, 25.65], [-8.44, 5.89, 25.63], [-9.97, 4.07, 25.74], [-7.21, 5.8, 27.65], [-0.01, 7.95, 27.23], [-0.24, 4.04, 27.6], [-7.06, 2.17, 27.73], [-10.23, 6.03, 49.98], [-1.53, 6.04, 50.34], [-7.65, 6.01, 50.34], [-1.77, 4.02, 48.56], [-10.19, 4.02, 48.4], [-10.25, 0.01, 48.4], [-1.77, 0.01, 48.53], [-7.49, 6.08, 46.63], [-1.68, 5.96, 46.63], [-10.22, 6.02, 46.51], [-7.4, 0.0, 44.69], [-10.15, 7.96, 44.65], [-10.29, 4.08, 44.65], [-10.22, 2.01, 42.88], [-1.76, 5.95, 42.82], [-7.4, 6.09, 42.82], [-10.21, 6.02, 42.77], [-10.29, 3.95, 40.99], [-10.14, 0.08, 40.99], [-7.4, 0.0, 40.95], [-4.58, 6.02, 39.04], [-7.33, 6.09, 39.0], [-1.84, 5.95, 39.0], [-7.4, 4.02, 37.22], [-10.22, 0.07, 37.17], [-10.22, 3.95, 37.17], [-7.4, 0.0, 37.12], [-1.84, 6.09, 35.34], [-7.33, 5.95, 35.34], [-4.58, 6.02, 35.3], [-7.41, 4.01, 33.4], [-10.13, 3.95, 33.36], [-10.31, 0.06, 33.37], [-10.26, 6.03, 31.58], [-7.43, 5.95, 31.54], [-1.73, 6.08, 31.56], [-10.26, 1.99, 31.5], [-10.2, 7.98, 29.76], [-10.14, 4.04, 29.71], [-7.44, 4.01, 29.69], [-4.59, 2.02, 49.98], [-7.17, 2.03, 50.34], [-2.01, 2.0, 50.34], [-7.4, 0.01, 48.56], [-4.56, 0.01, 48.4], [-4.61, 4.02, 48.4], [-7.4, 4.02, 48.53], [-1.86, 2.07, 46.63], [-7.31, 1.95, 46.63], [-4.59, 2.01, 46.51], [-1.76, 4.02, 44.69], [-4.51, 3.95, 44.65], [-4.66, 0.07, 44.65], [-4.58, 6.02, 42.88], [-7.4, 1.94, 42.82], [-1.76, 2.08, 42.82], [-4.58, 2.01, 42.77], [-4.66, 7.96, 40.99], [-4.51, 4.09, 40.99], [-1.76, 4.01, 40.95], [-10.22, 2.01, 39.04], [-1.7, 2.08, 39.0], [-7.47, 1.94, 39.0], [-1.76, 0.01, 37.22], [-4.58, 4.09, 37.17], [-4.58, 7.96, 37.17], [-1.76, 4.01, 37.12], [-7.48, 2.08, 35.34], [-1.69, 1.94, 35.34], [-10.22, 2.01, 35.3], [-1.78, -0.0, 33.41], [-4.5, 7.96, 33.36], [-4.66, 4.06, 33.36], [-4.62, 2.04, 31.55], [-1.79, 1.94, 31.56], [-7.38, 2.07, 31.54], [-4.63, 5.99, 31.5], [-4.63, 4.01, 29.68], [-4.42, 0.02, 29.77], [-1.75, 8.02, 29.71]], "largest_force_eV_per_A": 0.029}, "run_times": ["structure search with the learned potential PET-MAD and D3 (168 atoms): 298 s on 16 vCPUs (AMD EPYC).", "r²SCAN+rVV10 potentials and edges of a bulk crystal in our DFT code, 2 runs (4 to 20 atoms): 5 to 9 s each on 16 vCPUs (AMD EPYC).", "HSE06 band edges of a bulk crystal in our DFT code (4 atoms): 8 s on 16 vCPUs (AMD EPYC).", "HSE06 band edges of a bulk crystal in our DFT code (20 atoms): 35 s on 60 vCPUs (AMD EPYC).", "r²SCAN+rVV10 relaxation of a slab in our DFT code, 3 runs (80 to 168 atoms): 61 to 307 s each on 16 vCPUs (AMD EPYC, Intel Xeon).", "r²SCAN+rVV10 single point of a slab in our DFT code, 3 runs (80 to 168 atoms): 38 to 320 s each on 16 vCPUs (AMD EPYC, Intel Xeon)."]}